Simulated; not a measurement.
{"what": "One Ar atom of 25 eV hits Si(111), with one Cl on each top Si atom, along the normal, as an ion from a plasma would", "aimed_at": "point 1 of an evenly scattered sequence", "series": "Other records change one of the energy, the projectile, the angle, the aim and the surface.", "method": "Born–Oppenheimer dynamics on r²SCAN forces from plane-wave PAW DFT in VASP, at a cutoff of 400 eV, with the PAW files Si_GW, H_GW, Cl_h and Ar_GW, one k-point off Γ, Gaussian smearing of 0.08 eV and no dipole correction. Our script moved the atoms by velocity Verlet, with a varying time step. The slab was relaxed in r²SCAN, to forces of 0.02 eV/Å, and starts at rest, with no thermal or zero-point motion. The Ar arrives as a neutral atom with 25 eV far from the surface, and stands for an ion that has been neutralised on its way in. The atoms at the slab's back are on weak springs, with friction and a mass of at least 16 daltons, so that they take up the shock as a deep solid would. Atoms over 4.3 Å to the side of the first contact have a weaker friction, which takes up what would have spread sideways, unless the projectile has touched them or they're off their sites. Spin-polarised states are tried as atoms come loose. They're also tried every 70 steps while a bond is broken. If a trial's state is lower, and the atom or group that gains the moment is loose, that gets the difference back as motion, having been pulled back by too high a state. Otherwise the difference is lost. Whatever comes clear of the slab is taken out of the cell, and its energy is corrected for the rest of its way by calculating it and the slab apart. The run ends 60 fs after the last atom had 1 eV or was on its way out, or at a limit of time or steps. It goes on for up to 510 fs after the hardest collision while a halogen, or a projectile heavier than He, is driven in and most of the energy is potential, since it may then rebound. If a bond has changed, an atom other than H is over 2 Å from its place, or the slab has gained or lost an atom, it's then relaxed with its back held, which is a sudden quench.", "surface": "The slab was cut from the bulk crystal, with 3 bilayers and an H-capped back. The lowest bilayer and its H are held. For this impact it was thickened by 3.1 Å of its crystal. The cell is Si₇₂Cl₉H₉, over 115 Å², and 13.7 Å thick. Here only 27 atoms count as its back, and the rest are free.", "known_errors": "This is one trajectory, and no yield or mean. The first collision changes smoothly with the aim and the energy, but what leaves and what damage stays can change wholly with a shift of a few tenths of an Å, as a real surface's vibrations would bring. The surface is undamaged, where one under a plasma is soon disordered. The electrons stay in their ground state, so an ion's neutralisation energy and any heating of the electrons are left out. Along the part of its path that lies no more than 1 Å outside the slab, Lindhard and Scharff's formula puts the projectile's loss to them at 1.0 eV (4% of its energy), which is only a rough guide for so slow an atom. The usual cells' sizes and frictions were tested with the learned potential NEP89 and a ZBL repulsion, on 780 impacts of Ar at 25 to 75 eV on 13 surfaces, against cells of about 800 to 1,500 atoms, which for the amorphous ones were wider but no deeper. The projectile's fate was the same in 97%, and the energy that it kept differed by a mean 0.4% of the impact's. Where either cell lost an atom off its top, both lost as many in about 70%. The counts of broken bonds differed by 28% of their mean. This sort of impact hasn't been checked against measurements.", "doubts": ["Some of these results are doubtful; see the notes after them."], "depths": "Depths count down from the host's top, which is the highest atom of its own elements in the slab at rest, outside any loose molecule, and are negative above that. Bonds are judged by distance.", "first_atoms_near_the_line_of_flight_in_r²SCAN": [{"atom": "Cl", "depth_Å": -2.06, "off_the_line_by_Å": 1.72, "bonded_to": "1 Si", "its_shortest_bond_Å": 2.06, "Bader_charge_e": -0.73}, {"atom": "Si", "depth_Å": 0.0, "off_the_line_by_Å": 1.72, "bonded_to": "3 Si and 1 Cl", "its_shortest_bond_Å": 2.06, "Bader_charge_e": 0.73}, {"atom": "Si", "depth_Å": 0.77, "off_the_line_by_Å": 0.59, "bonded_to": "4 Si", "its_shortest_bond_Å": 2.35}, {"atom": "Si", "depth_Å": 3.13, "off_the_line_by_Å": 0.59, "bonded_to": "4 Si", "its_shortest_bond_Å": 2.35}], "outcome_in_r²SCAN": "The Ar is reflected, and keeps 2.56 eV (10.2% of its energy). Nothing else leaves within 702 fs. No bond is left broken or new.", "the_trajectory_in_r²SCAN": {"fs": 702, "steps": 260, "the_projectile's_greatest_depth_Å": -0.58, "its_closest_approaches_Å": {"Cl": 2.03, "Si": 1.68}, "what_came_clear": [{"what": "Ar", "through": "the top", "clear_after_fs": 226, "kinetic_energy_far_away_eV": 2.56, "degrees_from_the_normal": 8, "turned_by_degrees": 172, "cost_of_the_rest_of_its_way_when_taken_out_eV": 0.01}], "greatest_kinetic_energy_of_one_of_the_slab's_atoms_eV": {"Si": {"in_the_trajectory": 5.96, "from_a_head-on_collision_of_two_free_atoms": 24.24}, "Cl": {"in_the_trajectory": 4.09, "from_a_head-on_collision_of_two_free_atoms": 24.91}}, "where_the_energy_is_at_the_end_eV": {"the_motion_of_all_that_left": 2.56, "the_motion_of_all_that_stayed": 5.22, "potential_energy": 5.08, "taken_up_by_friction": 11.96, "lost_by_the_total's_error": 0.19}, "some_steps": {"columns": ["fs", "the projectile's depth, Å", "its kinetic energy, eV", "its nearest atom, Å", "the slab's kinetic energy, eV", "the potential energy, eV"], "rows": [[1.2, -5.33, 25.02, "Cl 3.69", 0.0, -0.02], [7.1, -4.68, 24.96, "Cl 3.13", 0.0, 0.04], [13.0, -4.03, 24.38, "Cl 2.62", 0.0, 0.61], [19.1, -3.39, 21.99, "Cl 2.21", 0.12, 2.86], [25.7, -2.75, 17.87, "Cl 2.03", 1.22, 5.89], [32.9, -2.12, 15.55, "Cl 2.26", 3.88, 5.52], [40.6, -1.5, 13.73, "Si 2.28", 6.03, 5.16], [49.3, -0.89, 7.1, "Si 1.74", 7.26, 10.57], [53.8, -0.69, 2.59, "Si 1.68", 9.23, 13.15], [77.1, -0.77, 1.21, "Si 2.55", 10.22, 13.44], [120.6, -2.03, 2.26, "Cl 2.96", 5.49, 16.76], [174.6, -3.84, 2.58, "Cl 3.43", 7.23, 13.8], [210.6, -5.1, 2.59, "Cl 3.94", 8.84, 11.55], [252.2, null, null, null, 9.29, 10.56], [672.5, null, null, null, 6.04, 4.78]]}}, "the_hardest_collision": {"about": "The step with the greatest force on the projectile, before anything had left. Its potential energy counts from the slab at rest and the projectile far away, and is a single point in each method on r²SCAN's structures. ", "fs": 53.8, "depth_Å": -0.69, "nearest_atom": "Si", "distance_Å": 1.68, "r²SCAN_force_eV_per_Å": 23.1, "the_projectile's_kinetic_energy_eV": 2.59, "potential_energy_eV": {"r²SCAN": 13.15, "r²SCAN+rVV10": 12.92, "PBEsol": 12.03, "RPBE": 13.69}, "the_methods'_spread": "1.66 eV, which is 7% of the impact's energy"}, "starting_structure": {"about": "36 atoms at and beneath the first contact, relaxed in r²SCAN. All places are in Cartesian Å, with x and y from the aim, and z from the host's top. The line of flight crosses x = y = 0 at z = 4.06.", "cell": [[5.766, 9.986, 0.0], [-11.531, 0.0, 0.0], [0.0, 0.0, 27.7]], "r²SCAN_gap_on_these_k-points_eV": 1.64, "atoms": ["Cl -1.33 -1.09 2.06", "Cl 0.60 2.23 2.06", "Cl 2.52 -1.09 2.06", "Cl -3.25 2.23 2.06", "Cl 0.59 -4.42 2.06", "Cl 4.44 2.23 2.06", "Cl -5.17 -1.09 2.06", "Cl -3.25 -4.42 2.06", "Si -1.33 -1.09 0.00", "Si 0.59 2.23 0.00", "Si 2.52 -1.09 0.00", "Si -3.25 2.23 0.00", "Si 0.59 -4.42 0.00", "Si 4.44 2.23 0.00", "Si -5.17 -1.09 0.00", "Si -3.25 -4.42 0.00", "Si -1.33 5.56 0.00", "Si 0.59 0.02 -0.77", "Si -3.25 0.02 -0.77", "Si -1.33 -3.31 -0.77", "Si -1.33 3.35 -0.77", "Si 2.52 -3.31 -0.77", "Si 2.52 3.35 -0.77", "Si 4.44 0.02 -0.77", "Si 0.59 0.01 -3.13", "Si -3.25 0.01 -3.13", "Si -1.33 -3.31 -3.13", "Si -1.33 3.34 -3.12", "Si 2.52 -3.31 -3.13", "Si 2.52 3.34 -3.13", "Si 4.44 0.01 -3.13", "Si -1.33 1.13 -3.91", "Si 0.59 -2.20 -3.91", "Si 2.52 1.13 -3.91", "Si -3.25 -2.20 -3.91", "Si 0.59 4.46 -3.91"]}, "notes_on_the_results": {"doubts": ["The run reached its limit of time at 702 fs, so more might yet have happened."]}, "run_times": ["r²SCAN relaxation in VASP (90 atoms): 237 s on 32 vCPUs (AMD EPYC).", "single points of a free atom or molecule in VASP, in several spin states (r²SCAN) (1 atoms): 32 s on 16 vCPUs (AMD EPYC).", "a leg of a r²SCAN trajectory in VASP, 2 runs (91 atoms): 3,472 to 7,246 s each on 32 vCPUs (AMD EPYC).", "single points in VASP (r²SCAN, r²SCAN+rVV10, PBEsol, RPBE), 2 runs (90 to 91 atoms): 127 to 134 s each on 32 vCPUs (AMD EPYC).", "single points of a free atom or molecule in VASP, in several spin states (r²SCAN, r²SCAN+rVV10, PBEsol, RPBE) (1 atoms): 54 s on 16 vCPUs (AMD EPYC).", "r²SCAN single point in VASP, with Bader's charges by critic2 (90 atoms): 99 s on 32 vCPUs (AMD EPYC)."]}